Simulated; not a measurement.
{"material": "amorphous Si₅₆Al₄₄ oxynitride with 11% N", "family": "silicate, aluminate and oxynitride glasses", "design": {"Al": 44, "Mg": 0, "Sr": 0, "La": 0, "Y": 0, "Sc": 0, "Ta": 0, "Ti": 0, "nitrogen": 11}, "nominal_atomic_percent": {"Si": 20.84, "Al": 16.37, "O": 55.88, "N": 6.91}, "method": "One small cell of this glass, which a learned potential quenched from the melt. r²SCAN in the DFT code relaxed the atoms without spin, in a cell whose volume the potential had set, and HSE06 was run on the result. A gap lies between a cell's highest filled and lowest empty levels at Γ, so tail and defect states count. The formation energy is from the elements' crystals and O₂ and N₂ molecules, with no correction. The quench is many orders of magnitude faster than any real melt's, and the glass has no hydrogen or pores, so a deposited film may be denser or lighter. This composition may crystallise, unmix or lose nitrogen when it is really melted.", "check_against_measurements": "None of these values has been checked against measurements.", "atoms_in_the_cell": {"Al": 13, "N": 5, "O": 44, "Si": 16}, "shows_crystalline_order": false, "formation_energy_ev_per_atom": -2.781, "r2scan_gap_ev": 3.777, "hse06_gap_ev": 4.742, "relaxation": {"converged": true, "steps": 5, "energy_change_ev": -0.082, "largest_force_left_ev_per_angstrom": 0.041}, "structure_from_the_learned_potential": {"cubic_cell_side_angstrom": 10.044, "positions_angstrom": {"Al": [[2.197, 5.916, 6.3], [3.01, 6.325, 3.18], [10.021, 5.498, 8.653], [6.87, 0.382, 8.726], [1.376, 8.089, 3.847], [2.164, 0.794, 5.064], [4.276, 9.008, 3.673], [0.791, 3.764, 6.049], [5.107, 9.002, 0.704], [3.483, 1.464, 2.331], [0.543, 7.772, 0.945], [6.372, 1.6, 1.597], [3.609, 3.609, 4.506]], "N": [[3.15, 1.01, 6.61], [4.519, 7.26, 3.282], [9.669, 8.295, 4.105], [5.147, 9.865, 5.026], [7.367, 4.363, 6.748]], "O": [[6.705, 2.021, 5.554], [6.495, 4.649, 8.979], [3.069, 2.002, 3.984], [1.954, 0.947, 9.04], [4.806, 2.658, 1.806], [5.682, 6.771, 7.545], [0.851, 9.443, 0.794], [6.183, 7.795, 1.269], [3.904, 4.772, 0.293], [9.505, 3.864, 1.971], [6.746, 0.919, 3.137], [9.823, 1.783, 0.294], [5.189, 4.044, 4.993], [1.755, 7.229, 2.25], [2.069, 1.682, 1.464], [9.511, 5.717, 3.786], [3.731, 8.373, 6.887], [7.45, 1.966, 8.352], [9.124, 7.234, 1.667], [0.487, 0.431, 5.315], [0.082, 3.354, 4.554], [7.878, 9.843, 5.366], [1.395, 4.961, 9.541], [5.543, 0.022, 7.709], [9.613, 8.473, 6.822], [8.946, 4.014, 9.22], [7.626, 3.901, 3.982], [8.047, 9.137, 8.825], [8.284, 6.493, 8.06], [4.259, 9.919, 2.071], [0.609, 5.358, 6.953], [0.142, 7.31, 9.206], [3.427, 4.585, 2.911], [2.476, 4.297, 5.625], [2.549, 9.383, 4.075], [6.084, 0.413, 0.296], [2.189, 6.753, 4.761], [5.825, 5.23, 2.016], [7.442, 2.744, 0.923], [3.214, 6.014, 7.926], [4.219, 8.098, 9.503], [0.962, 2.51, 7.181], [7.23, 6.967, 3.527], [3.162, 3.264, 8.338]], "Si": [[9.173, 4.161, 3.558], [9.402, 9.336, 5.41], [6.846, 5.699, 7.745], [5.956, 6.82, 2.515], [6.622, 0.62, 4.73], [2.887, 4.673, 9.084], [7.528, 3.518, 8.306], [1.154, 0.911, 0.411], [6.712, 3.615, 5.306], [2.33, 1.908, 7.796], [8.999, 8.028, 8.231], [4.264, 7.41, 8.068], [4.566, 4.313, 1.682], [4.423, 9.903, 6.59], [8.822, 7.102, 3.24], [8.973, 3.08, 0.668]]}}, "structure_relaxed_by_dft": {"cubic_cell_side_angstrom": 10.044, "positions_angstrom": {"Al": [[2.2, 5.911, 6.301], [3.004, 6.331, 3.169], [10.02, 5.505, 8.656], [6.865, 0.38, 8.727], [1.362, 8.101, 3.845], [2.165, 0.783, 5.064], [4.282, 9.0, 3.679], [0.793, 3.749, 6.047], [5.101, 9.002, 0.707], [3.482, 1.465, 2.328], [0.531, 7.789, 0.945], [6.389, 1.581, 1.611], [3.626, 3.606, 4.502]], "N": [[3.164, 1.005, 6.605], [4.513, 7.26, 3.251], [9.654, 8.312, 4.081], [5.156, 9.851, 5.026], [7.325, 4.355, 6.765]], "O": [[6.678, 2.025, 5.561], [6.524, 4.693, 9.012], [3.07, 2.001, 3.984], [1.965, 0.913, 9.027], [4.823, 2.662, 1.825], [5.684, 6.798, 7.576], [0.853, 9.463, 0.828], [6.205, 7.813, 1.261], [3.891, 4.779, 0.302], [9.518, 3.841, 1.976], [6.774, 0.905, 3.144], [9.842, 1.789, 0.256], [5.202, 4.067, 4.975], [1.741, 7.245, 2.261], [2.086, 1.713, 1.436], [9.499, 5.717, 3.774], [3.711, 8.36, 6.883], [7.417, 1.981, 8.348], [9.117, 7.221, 1.649], [0.492, 0.429, 5.323], [0.069, 3.346, 4.561], [7.874, 9.854, 5.391], [1.392, 4.975, 9.558], [5.535, 10.005, 7.73], [9.633, 8.48, 6.812], [8.949, 4.017, 9.22], [7.625, 3.886, 3.969], [8.062, 9.148, 8.827], [8.28, 6.507, 8.038], [4.276, 9.928, 2.089], [0.622, 5.335, 6.963], [0.141, 7.317, 9.196], [3.422, 4.586, 2.905], [2.485, 4.292, 5.628], [2.556, 9.375, 4.08], [6.07, 0.416, 0.293], [2.179, 6.754, 4.764], [5.834, 5.235, 2.0], [7.456, 2.724, 0.915], [3.213, 6.005, 7.926], [4.192, 8.085, 9.519], [0.966, 2.491, 7.172], [7.226, 6.972, 3.513], [3.145, 3.25, 8.363]], "Si": [[9.171, 4.159, 3.552], [9.397, 9.342, 5.396], [6.84, 5.718, 7.756], [5.955, 6.827, 2.499], [6.628, 0.623, 4.735], [2.878, 4.659, 9.093], [7.5, 3.532, 8.329], [1.168, 0.919, 0.395], [6.715, 3.61, 5.296], [2.328, 1.887, 7.793], [9.0, 8.04, 8.221], [4.253, 7.42, 8.079], [4.576, 4.311, 1.691], [4.433, 9.891, 6.585], [8.817, 7.103, 3.228], [8.985, 3.072, 0.666]]}}, "run_times": ["a learned potential's quench at 7 K/ps in LAMMPS, 4 melts to a run, 4 runs (398 to 403 atoms): 4,027 to 4,155 s each on 4 vCPUs (AMD EPYC).", "a learned potential's quench of 6 small cells in LAMMPS (78 atoms): 203 s on 4 vCPUs (AMD EPYC).", "r²SCAN relaxation, 6 runs (78 to 83 atoms): 14 to 45 s each on 16 vCPUs (AMD EPYC).", "r²SCAN single point, 6 runs (78 to 83 atoms): 8 to 11 s each on 16 vCPUs (AMD EPYC).", "HSE06 single point, 6 runs (78 to 83 atoms): 13 to 28 s each on 16 vCPUs (AMD EPYC)."]}